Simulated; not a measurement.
{"series": "Reactions of TaH2F3 in the gas: exchange at Ta–F", "what_changes": "the other molecule", "about": "These values are gathered from the members' own records, and the series may have further members that aren't given here. A pair of members is compared in the methods that have both. The methods disagree on it if two put it in opposite orders, each by more than any stated margin, and it's otherwise too close to tell if one is within that margin. Signs are counted likewise. A percentage is null where the mean size is within the margin. Agreement between methods doesn't show that they're right.", "quantities": [{"quantity": "the reaction's enthalpy at 298 K, in kJ/mol", "methods_and_checks": ["Single points in def2-TZVPD in PySCF, on ωB97X-D3(BJ) structures (or in a few cases ωB97X-V's) that the learned potential OrbMol-v2 proposed, with harmonic thermal terms. Each is one reaction of free molecules in the gas, which was listed by rule, and the pair may react faster in another way. Against measurements on small molecules, ωB97M-V missed three of our five marks. Its reaction enthalpies are off by 7 kJ/mol on average (8%) in 27 cases with no transition metal, which passed, and by 20 (24%) in 14 with one, which missed. Its 16 rates of abstraction are off threefold on average, which passed. Its 12 other rates are off twentyfold, and their changes between like cases by 106%, which missed. The worst are its only two of transition metals: Ti(NMe2)4 with NH3 is ten million times too slow, for no known reason, and Fe(CO)4 with H2, which changes spin, 20,000 times too fast. Its 20 activation energies are off by 7 kJ/mol (42%), which missed. In that order CCSD(T), which lacks that Ti case, is off by 6%, 16%, elevenfold, eightfold and 21%. Four more cases have no calculated rate. Nearly all the rates are of silanes and germanes, and none is of Mo, W, Ru, Rh or Ir, nor of an exchange between centres, a silylation, an addition to an oxo or a transfer of O."], "members": [{"member": "TaH2F3 + AlH3 → TaH3F2 + AlH2F", "note": "Its own record has doubts.", "ωB97M-V": -20.0, "PW6B95-D3(BJ)": -17.7, "PBE0-D3(BJ)": -19.2, "r²SCAN-D4": -9.1}, {"member": "TaH2F3 + BH3 → TaH3F2 + BH2F", "note": "Its own record has doubts.", "ωB97M-V": 18.1, "PW6B95-D3(BJ)": 16.8, "PBE0-D3(BJ)": 14.5, "r²SCAN-D4": 29.8}, {"member": "TaH2F3 + H2 → TaH3F2 + HF", "ωB97M-V": 156.6, "PW6B95-D3(BJ)": 160.2, "PBE0-D3(BJ)": 149.9, "r²SCAN-D4": 175.8}, {"member": "TaH2F3 + SiH4 → TaH3F2 + SiH3F", "ωB97M-V": 43.9, "PW6B95-D3(BJ)": 47.3, "PBE0-D3(BJ)": 46.2, "r²SCAN-D4": 58.0}], "agreement": {"margin": 4.0, "all methods": {"on_each_member's_sign": {"agree": 4, "disagree": 0}, "on_each_pair's_order": {"agree": 6, "disagree": 0}}, "PW6B95-D3(BJ) against ωB97M-V": {"on_each_member's_sign": {"agree": 4, "disagree": 0}, "on_each_pair's_order": {"agree": 6, "disagree": 0}, "mean_difference": 2.0, "mean_absolute_difference_as_percent_of_the_mean_size": 4.4, "mean_absolute_difference_in_changes_between_members_as_percent_of_their_mean_size": 2.8}, "PBE0-D3(BJ) against ωB97M-V": {"on_each_member's_sign": {"agree": 4, "disagree": 0}, "on_each_pair's_order": {"agree": 6, "disagree": 0}, "mean_difference": -1.8, "mean_absolute_difference_as_percent_of_the_mean_size": 5.6, "mean_absolute_difference_in_changes_between_members_as_percent_of_their_mean_size": 5.7}, "r²SCAN-D4 against ωB97M-V": {"on_each_member's_sign": {"agree": 4, "disagree": 0}, "on_each_pair's_order": {"agree": 6, "disagree": 0}, "mean_difference": 14.0, "mean_absolute_difference_as_percent_of_the_mean_size": 23.4, "mean_absolute_difference_in_changes_between_members_as_percent_of_their_mean_size": 4.9}}}, {"quantity": "the enthalpy of the fastest path's highest saddle over the free reactants at 298 K, in kJ/mol", "methods_and_checks": ["Single points in def2-TZVPD in PySCF, on ωB97X-D3(BJ) structures (or in a few cases ωB97X-V's) that the learned potential OrbMol-v2 proposed, with harmonic thermal terms. Each is one reaction of free molecules in the gas, which was listed by rule, and the pair may react faster in another way. Against measurements on small molecules, ωB97M-V missed three of our five marks. Its reaction enthalpies are off by 7 kJ/mol on average (8%) in 27 cases with no transition metal, which passed, and by 20 (24%) in 14 with one, which missed. Its 16 rates of abstraction are off threefold on average, which passed. Its 12 other rates are off twentyfold, and their changes between like cases by 106%, which missed. The worst are its only two of transition metals: Ti(NMe2)4 with NH3 is ten million times too slow, for no known reason, and Fe(CO)4 with H2, which changes spin, 20,000 times too fast. Its 20 activation energies are off by 7 kJ/mol (42%), which missed. In that order CCSD(T), which lacks that Ti case, is off by 6%, 16%, elevenfold, eightfold and 21%. Four more cases have no calculated rate. Nearly all the rates are of silanes and germanes, and none is of Mo, W, Ru, Rh or Ir, nor of an exchange between centres, a silylation, an addition to an oxo or a transfer of O."], "members": [{"member": "TaH2F3 + H2 → TaH3F2 + HF", "ωB97M-V": 136.8, "PW6B95-D3(BJ)": 140.4, "PBE0-D3(BJ)": 127.3, "r²SCAN-D4": 136.4}, {"member": "TaH2F3 + SiH4 → TaH3F2 + SiH3F", "ωB97M-V": 55.5, "PW6B95-D3(BJ)": 52.5, "PBE0-D3(BJ)": 53.8, "r²SCAN-D4": 58.5}], "agreement": {"margin": 4.0, "all methods": {"on_each_member's_sign": {"agree": 2, "disagree": 0}, "on_each_pair's_order": {"agree": 1, "disagree": 0}}, "PW6B95-D3(BJ) against ωB97M-V": {"on_each_member's_sign": {"agree": 2, "disagree": 0}, "on_each_pair's_order": {"agree": 1, "disagree": 0}, "mean_difference": 0.3, "mean_absolute_difference_as_percent_of_the_mean_size": 3.4, "mean_absolute_difference_in_changes_between_members_as_percent_of_their_mean_size": 8.1}, "PBE0-D3(BJ) against ωB97M-V": {"on_each_member's_sign": {"agree": 2, "disagree": 0}, "on_each_pair's_order": {"agree": 1, "disagree": 0}, "mean_difference": -5.6, "mean_absolute_difference_as_percent_of_the_mean_size": 5.8, "mean_absolute_difference_in_changes_between_members_as_percent_of_their_mean_size": 9.6}, "r²SCAN-D4 against ωB97M-V": {"on_each_member's_sign": {"agree": 2, "disagree": 0}, "on_each_pair's_order": {"agree": 1, "disagree": 0}, "mean_difference": 1.3, "mean_absolute_difference_as_percent_of_the_mean_size": 1.8, "mean_absolute_difference_in_changes_between_members_as_percent_of_their_mean_size": 4.2}}}]}